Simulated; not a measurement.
{"property": "segregation of a dopant, solute or vacancy to a planar fault", "host": "InN", "host_structure": "wurtzite", "fault": "I1 stacking fault on (0 0 0 1)", "guest": "S on a site of N, at a charge of +1", "series": ["Guests on sites of N at the I1 stacking fault on (0 0 0 1) in wurtzite InN"], "definition": "A segregation energy is that of the cell with the guest at a site, less that with it at the reference, 12.5 Å from the fault's middle. A negative one means that the fault binds the guest. The cell has a uniform background of opposite charge, and no free carriers. The record is for this charge alone, which needn't be the stable one. The fault is polar: in r²SCAN an electron's potential energy steps by −0.099 eV across it, as the height rises towards the cation face. So a positive guest lies 0.099 eV higher anywhere above the fault, until free carriers screen the step. Its energies are shifted to count from the crystal on the other side, with the repeated cell's own field taken out. Every method takes r²SCAN's step, so they agree more than they otherwise would.", "method": "r²SCAN, with plane waves and PAW, in a fixed periodic cell of 216 sites, in which the faults lie 26 Å apart and the guest 12.3 Å from its images. The learned potential PET-MAD, which knows no charge, relaxed 24 starts, with the guest or its neighbours pushed off each site. r²SCAN relaxed every atom, from each ideal site, shaken and without symmetry. The plane waves faded out smoothly about a cutoff of 510 eV, with Gaussian smearing of 0.01 eV, and energies are taken to zero width. The k-mesh was 2×2×1, shifted off Γ. The DFT code's search for lower electronic states ran on each final structure, and included magnetic ones. HSE06 and PBEsol repeated the main sites as single points on r²SCAN's structures, at 480 and 480 eV. The structures were scaled by 0.998 for PBEsol, which brings the pure host to that functional's own volume. There is no spin–orbit coupling, and no vibration or temperature. Neighbours are listed out to 2.64 Å, or to 1.22 times the nearest one's distance if that is more.", "known_errors": "No segregation energy has been checked against a measurement. Wider or longer cells moved ten guests' energies by 0.003 eV (3%) on average, and at most by 0.019. A search with about three times the starts, and harder shakes, changed one of 32 cases drawn at random by over 0.01 eV: an interstitial H, by 0.08. None of those guests had a lone pair.", "segregation_energy_on_the_site_nearest_the_fault's_middle_eV": {"r2SCAN": 0.014, "HSE06": 0.006, "PBEsol": 0.023}, "agreement": "A method is within 0.01 of zero, so the sign is unsure. They span 0.017, or 119% of their mean size.", "lowest_site_near_the_fault": {"height_ang": -1.78, "segregation_energy_eV": {"r2SCAN": -0.029, "HSE06": -0.034, "PBEsol": -0.019}}, "sites": [{"height_ang": 1.09, "segregation_energy_eV": {"r2SCAN": 0.014, "HSE06": 0.006, "PBEsol": 0.023}, "r2SCAN": {"without_the_guest": {"stacking": "cubic", "neighbours_ang": "3 In at 2.164, 1 In at 2.176", "bader_charge_e": -1.54}, "neighbours_ang": "3 In at 2.493, 1 In at 2.524", "move_off_the_site_ang": 0.05, "bader_charge_e": -1.05, "gap_on_a_mesh_that_misses_the_band_edges_eV": 1.03}}, {"height_ang": -1.78, "segregation_energy_eV": {"r2SCAN": -0.029, "HSE06": -0.034, "PBEsol": -0.019}, "r2SCAN": {"without_the_guest": {"stacking": "hexagonal", "neighbours_ang": "3 In at 2.163, 1 In at 2.169", "bader_charge_e": -1.54}, "neighbours_ang": "3 In at 2.490, 1 In at 2.521", "move_off_the_site_ang": 0.02, "bader_charge_e": -1.05, "gap_on_a_mesh_that_misses_the_band_edges_eV": 1.04}}, {"height_ang": 3.95, "segregation_energy_eV": {"r2SCAN": 0.121}, "r2SCAN": {"without_the_guest": {"stacking": "hexagonal", "neighbours_ang": "3 In at 2.162, 1 In at 2.170", "bader_charge_e": -1.55}, "neighbours_ang": "3 In at 2.491, 1 In at 2.507", "move_off_the_site_ang": 0.02, "bader_charge_e": -1.06, "gap_on_a_mesh_that_misses_the_band_edges_eV": 1.01}}, {"height_ang": -4.65, "segregation_energy_eV": {"r2SCAN": -0.001}, "r2SCAN": {"without_the_guest": {"stacking": "hexagonal", "neighbours_ang": "3 In at 2.162, 1 In at 2.170", "bader_charge_e": -1.55}, "neighbours_ang": "3 In at 2.491, 1 In at 2.519", "move_off_the_site_ang": 0.04, "bader_charge_e": -1.06, "gap_on_a_mesh_that_misses_the_band_edges_eV": 1.06}}, {"height_ang": -10.37, "segregation_energy_eV": {"r2SCAN": 0.0}, "r2SCAN": {"without_the_guest": {"stacking": "hexagonal", "neighbours_ang": "3 In at 2.162, 1 In at 2.170", "bader_charge_e": -1.55}, "neighbours_ang": "3 In at 2.491, 1 In at 2.520", "move_off_the_site_ang": 0.04, "bader_charge_e": -1.06, "gap_on_a_mesh_that_misses_the_band_edges_eV": 1.08}}, {"height_ang": 12.54, "role": "the reference", "stands_at_eV": 0.099, "r2SCAN": {"without_the_guest": {"stacking": "hexagonal", "neighbours_ang": "3 In at 2.162, 1 In at 2.170", "bader_charge_e": -1.55}, "neighbours_ang": "3 In at 2.491, 1 In at 2.519", "move_off_the_site_ang": 0.04, "bader_charge_e": -1.06, "gap_on_a_mesh_that_misses_the_band_edges_eV": 1.06}}], "clean_fault_r2SCAN": {"energy_mJ_per_m2": 40.8, "expansion_along_the_normal_ang": 0.02, "volume_for_each_site_ang3": 15.6}, "perfect_crystal_r2SCAN": {"space_group": "P6_3mc (186)", "unstrained_cell_to_which_the_indices_refer": {"a_ang": 3.548, "b_ang": 3.548, "c_ang": 5.722, "alpha": 90.0, "beta": 90.0, "gamma": 120.0}, "bulk_modulus_at_fixed_shape_and_sites_GPa": 140, "unstrained_gap_eV": 0.08}, "structures_r2SCAN": {"about": "The atoms are those nearest the guest, in Å from it, with z along the fault's normal.", "cell_ang": [[10.643, -6.145, 0.0], [0.0, 12.289, 0.0], [-1.774, 1.024, 25.769]], "at_a_height_of_1.09_ang": ["S 0.000 0.000 0.000", "In 0.000 -2.347 0.842", "In 2.032 1.174 0.842", "In -2.033 1.174 0.842", "In 0.000 0.000 -2.524", "N 1.814 -1.047 -2.893", "N -1.814 -1.047 -2.894", "N 0.000 2.095 -2.893", "In 0.000 0.000 3.582", "N 1.801 3.126 0.032", "N 3.608 -0.003 0.032", "N -1.807 -3.123 0.032", "N 1.807 -3.123 0.032", "N -3.608 -0.003 0.032", "N -1.801 3.126 0.032", "N 0.000 -2.079 2.959", "N 1.800 1.040 2.959", "N -1.801 1.040 2.958"], "at_the_reference": ["S 0.000 0.000 0.000", "In -2.032 1.173 0.835", "In 0.000 -2.347 0.836", "In 2.032 1.173 0.836", "In 0.000 0.001 -2.519", "N 0.000 -2.092 -2.896", "N 1.813 1.047 -2.896", "N -1.812 1.047 -2.896", "In 0.000 0.000 3.575", "N 1.804 3.123 0.024", "N 3.607 0.001 0.024", "N -1.803 -3.124 0.024", "N 1.803 -3.124 0.024", "N -3.607 0.001 0.024", "N -1.804 3.123 0.024", "N -1.800 1.039 2.950", "N 1.800 1.039 2.951", "N 0.000 -2.079 2.950"]}, "run_times": ["r²SCAN relaxation of the perfect crystal, in the DFT code (4 atoms): 14 s on 8 vCPUs (AMD EPYC).", "r²SCAN relaxation of a fault, with single points of it and of the perfect crystal, in the DFT code, 2 runs (18 to 34 atoms): 140 to 239 s each on 16 vCPUs (AMD EPYC, Intel Xeon).", "a search of a guest's sites and forms on the learned potential PET-MAD (216 atoms): 144 s on 16 vCPUs (AMD EPYC).", "r²SCAN runs of the wide cell without a guest, in the DFT code, 2 runs (216 atoms): 80 to 761 s each on 16 vCPUs (Intel Xeon).", "r²SCAN relaxation and single point of a guest at one site, in the DFT code, 6 runs (216 atoms): 569 to 2,409 s each on 16 vCPUs (AMD EPYC, Intel Xeon).", "HSE06 single points on r²SCAN's structures, in the DFT code (216 atoms): 88 s on one H100.", "PBEsol search for the perfect crystal's volume, in the DFT code (4 atoms): 5 s on 8 vCPUs (AMD EPYC).", "PBEsol single points on r²SCAN's structures, in the DFT code, 3 runs (216 atoms): 457 to 745 s each on 16 vCPUs (AMD EPYC 9755, Intel Xeon 6975P-C)."]}